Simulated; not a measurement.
{"formula": "Ba5Sr2Ta3O15", "space_group": "I4", "property": "Bader charges", "method": {"name": "r²SCAN, with Bader's analysis of the density", "program": "our DFT code", "known_error": "In our tests on over 100 crystals, our DFT code's and VASP's mean charges of an element differed by 0.01 e in the median, and by about 0.3 e at most, in perchlorates, where our DFT code's match a calculation with all the electrons."}, "notes": ["Sites are numbered by element in the order of the structure's list, and are given only where an element's atoms differ by 0.05 e or more.", "A Bader charge is not an oxidation state: in a salt it's usually smaller, and in an alloy it also counts how the atoms share the space.", "Our own script averages the atoms' charges, and gives any maximum of the density on a bond between two like atoms of a non-metal or metalloid to those atoms.", "Electrons between the atoms, as in an electride, count as an atom's unless the density has a maximum there.", "The values leave out spin–orbit coupling.", "The remaining notes are on the crystal's structure and ground state.", "Without a U, r²SCAN can turn an insulating oxide or halide with moments into a metal.", "r²SCAN can give a metal moments that are too large, or that the real one lacks, and can choose the wrong order."], "caution": "The crystal's structure or ground state is in some doubt; see the notes after the results.", "structure": {"cell": {"a": 13.307, "c": 8.811}, "sites": [["Ba", "4b", 0, 0.5, 0], ["Ba", "8c", 0.1069, 0.2053, 0.4718], ["Ba", "8c", 0.1083, 0.2079, 0.0241], ["Sr", "8c", 0.0867, 0.7339, 0.7505], ["Ta", "2a", 0, 0, 0.2322], ["Ta", "2a", 0, 0, 0.719], ["Ta", "8c", 0.0919, 0.6971, 0.2501], ["O", "2a", 0, 0, 0.0209], ["O", "2a", 0, 0, 0.5044], ["O", "8c", 0.0424, 0.8579, 0.2567], ["O", "8c", 0.054, 0.335, 0.2517], ["O", "8c", 0.06, 0.3742, 0.7485], ["O", "8c", 0.0636, 0.1318, 0.7506], ["O", "8c", 0.087, 0.7147, 0.027], ["O", "8c", 0.0892, 0.7108, 0.4749], ["O", "8c", 0.2298, 0.7503, 0.2509]], "relaxed_in": "r²SCAN", "starting_structure": "a guess, made by putting other elements into another crystal's structure, and relaxing or resizing it with learned potentials"}, "values": {"mean_charges_e": {"Ba": 1.59, "Sr": 1.6, "Ta": 2.94, "O": -1.33}, "charges_of_unlike_sites_e": {"O1": -1.28, "O2": -1.32, "O3": -1.34, "O4": -1.3, "O5": -1.3, "O6": -1.35, "O7": -1.37, "O8": -1.36, "O9": -1.31}, "mean_basin_volumes_Å3": {"Ba": 23.1, "Sr": 15.7, "Ta": 9.2, "O": 14.4}}, "ground_state": {"method": "r²SCAN", "program": "our DFT code", "energy_above_hull_meV_per_atom": 25, "magnetic_order": "ferromagnetic", "kind_of_order_is_decided_in_this_method": false}, "notes_on_the_results": {"notes": ["The remaining notes are on the crystal's structure and ground state.", "The crystal's relaxation began in space group P1 with 50 atoms in the primitive cell, and ended within 0.03 Å of the higher symmetry of space group I4.", "The magnetic order is undecided, since the lowest states are too close to rank with confidence.", "The ground state's Fermi level lies about 0.2 eV below a gap of about 4.5 eV, with 2 holes between them for every 50 atoms. A functional without exact exchange, or a high symmetry, can spread out a carrier that the real crystal traps."]}, "run_times": {"this_property": ["Our DFT code, r²SCAN single point with Bader charges (50 atoms, 150 k-points, spin-polarised): 20 min on 16 vCPUs (AMD EPYC)."]}}